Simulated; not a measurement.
{"material": "Im-3m Fe(110) on R-3m KPrS₂(10-14)", "family": "metals on semiconductors and insulators", "design": {"substrate": "KPrS2", "film": "Fe", "fit": 1}, "method": "One abrupt interface between two stoichiometric slabs in vacuum, at 0 K, with the film strained to the substrate. Indices are on the axes of each space group's standard setting. Each crystal was relaxed beforehand in r²SCAN+rVV10 in VASP. The learned potential PET-MAD ranked its faces and endings, and with D3 chose the arrangement, and but for magnetic metals and some other magnets set the film's thinning and inner displacements and each slab's far face, which DFT holds as they are. r²SCAN+rVV10 in our DFT code (PAW, 480 eV, dipole correction) relaxed up to 6 Å on each side of the interface, and the same atoms of each slab alone, for up to three pairs of endings. The values are those of the pair with the highest work of separation less the cost of its two cuts, which is the potential's less what the bare slabs gain in DFT. Band edges are those of the unstrained bulk crystals in HSE06, plus any spin–orbit shift from r²SCAN in VASP, lined up by the atoms' potentials in each slab's middle, and followed to the interface along any field there.", "check_against_measurements": {"summary": "The barriers were compared with published measurements on 249 pairs, whatever face was measured and with a pair's two barriers related by its measured gap, and were 0.45 eV off for electrons and 0.53 for holes (root mean square), with the largest misses on wide gaps. Their differences between two substrates under one metal beat predicting none, though for electrons only narrowly without the gaps of over 5 eV, but those between two metals on one substrate didn't: they were 0.44 eV off against 0.38, though 70% of those measured at 0.2 eV or more had the right sign. The works were compared with those of 62 pairs, mostly from liquid drops on ceramics or glass and then raised by 28% (the median by which the solid metals' calculated surface energies exceed their liquids' measured surface tensions), and were 0.76 J/m² too high on average, most of all on nitrides, SiC and diamond, and their differences were worse than predicting none (1.04 against 0.54 J/m²). The dipole is unchecked. Where two metals' barriers were calculated to differ by 0.65 eV or more, the measured difference was typically a third of that, so a ranking of metals is the calculation's, and may not hold in real contacts. The 25 electron barriers that were calculated at 0.6 eV or less, with 1.5 eV or more for holes, were 0.5 eV too low on average. About a fifth of the library was added after this comparison: most of its magnets, ordered alloys and semimetals, every crystal of over 24 atoms, and those with Pr, Nd or a noble gas. Eleven electron barriers with those metals, seven of them Cr's, were then 0.77 eV off, or 0.43 without Cr on BN, which was 2.2 eV too low. Three more were stopped unfinished.", "properties": {"electron barrier": {"bar": "missed, with an error in a change of substrate of 0.63 eV, against a bar of 0.40 and 1.31 for predicting no change", "least_change_taken_as_resolved": "0.65 eV"}, "hole barrier": {"bar": "missed, with an error in a change of substrate of 0.80 eV, against a bar of 0.40 and 1.71 for predicting no change", "least_change_taken_as_resolved": "0.8 eV"}}, "failed": {"a barrier's change between two metals on one substrate": "an error of 0.44 eV, against a bar of 0.40 and 0.38 for predicting no change", "work of separation": "an error in a change of 1.04 J/m², against a bar of 0.45 and 0.54 for predicting no change"}}, "known_limit": "Against measurements of liquid metals on crystals with a gap, this method's works of separation did worse than predicting no change. They are those of ideal, clean faces, and can be many times the measured ones, above all on diamond, SiC and nitrides.", "warnings": ["The 4f electrons of Pr are held in the core, as for a trivalent atom, by pslibrary's PAW files with an added f projector that was set by agreement with VASP.", "In real KPrS₂, 4f levels can lie inside this gap, which may then be narrower, and neither code has them.", "Nothing tests how far the two crystals would react in time, or whether this interface could be grown. Other faces, endings or oxygen contents can give very different values."], "substrate": {"formula": "KPrS2", "space_group": "R-3m", "lattice_lengths_A": [4.207, 4.207, 21.896], "face": "(10-14)", "cells_in_the_ending": 1, "outer_planes_before_relaxing": "KPrS, S at 0.3 Å", "on_the_relaxed_bare_face": "each element's outermost atom lies at a depth of 0.0 Å for S, 0.0 Å for K and 0.3 Å for Pr", "hse06_gap_eV": 3.08, "r2scan_rvv10_gap_without_spin_orbit_coupling_eV": 2.54, "spin_orbit_coupling_included": true, "bare_ionisation_energy_eV": 5.39, "bare_electron_affinity_eV": 2.32}, "film": {"formula": "Fe", "space_group": "Im-3m", "lattice_lengths_A": [2.855, 2.855, 2.855], "face": "(110)", "cells_in_the_ending": 1, "outer_planes_before_relaxing": "Fe, Fe at 2.0 Å", "note": "The lattice lengths are the unstrained crystal's, and the bare levels the strained film's.", "bare_work_function_eV": 4.71}, "fit": "6 cells of Fe(110) on 1 of KPrS₂(10-14), with [1-10] along [1-210], in 36.9 Å² and 60 atoms; the film is strained by +4.2% and +2.4% in the plane and −3.6% along its normal", "values": {"electron_barrier_eV": 0.48, "hole_barrier_eV": 2.6, "work_of_separation_J_per_m2": 1.43, "shortest_distance_across_A": 2.36, "interface_dipole_eV": 1.91}, "standard_errors": {}, "definitions": {"electron_barrier_eV": "The substrate's conduction edge less the Fermi level.", "hole_barrier_eV": "The Fermi level less the substrate's valence edge.", "work_of_separation_J_per_m2": "The energy to part the interface into two relaxed slabs, with the film still strained.", "shortest_distance_across_A": "The shortest distance between an atom of the substrate and one of the film.", "interface_dipole_eV": "How far joining raises the film's levels against the substrate's, from where a common vacuum level puts them."}, "search": ["the learned potential PET-MAD, with D3's dispersion, relaxed 32 placings, and has a work of separation of 1.59 J/m² for this one", "KPrS₂ ends, before relaxing and in one cell of its face, in KPrS, S at 0.3 Å", "the potential has no spin, and was given La in place of Pr and Cr in place of Fe", "in the search, ferromagnetic Fe kept its bulk's structure throughout"], "other_endings": [], "bonding": "shortest distance across 2.36 Å (Fe–S, the film's atom first); contacts within 1.17 times their covalent radii and 0.7 Å of both atoms' shortest: Fe–S 8.1 per nm² at 2.36–2.51 Å, Fe–Pr 5.4 per nm² at 2.77–3.39 Å, Fe–K 2.7 per nm² at 3.09 Å", "structure": {"cell_A": [[4.207, 0.0, 0.0], [0.0, 8.768, 0.0], [0.0, 0.0, 40.96]], "symbols": "S K Pr S S K Pr S S K Pr S S K Pr S S K Pr S S K Pr S Fe Fe Fe Fe Fe Fe Fe Fe Fe Fe Fe Fe Fe Fe Fe Fe Fe Fe Fe Fe Fe Fe Fe Fe Fe Fe Fe Fe Fe Fe Fe Fe Fe Fe Fe Fe", "substrate_atoms": 24, "positions_from_the_learned_potential_A": [[0.0, 1.02, 6.63], [2.11, 7.36, 6.69], [2.1, 2.86, 6.88], [4.21, 4.88, 6.92], [2.1, 3.03, 9.68], [4.21, 0.63, 9.8], [4.21, 5.05, 9.79], [2.1, 7.01, 9.95], [4.21, 5.13, 12.71], [2.1, 2.71, 12.87], [2.1, 7.09, 12.87], [0.0, 0.29, 13.02], [2.1, 7.15, 15.75], [4.21, 4.73, 15.9], [4.21, 0.35, 15.9], [2.1, 2.31, 16.05], [0.04, 0.42, 18.77], [2.13, 6.76, 18.98], [2.1, 2.39, 18.99], [4.21, 4.4, 19.25], [2.05, 2.12, 21.93], [0.02, 8.53, 21.63], [4.11, 4.1, 22.15], [2.18, 6.59, 22.84], [4.16, 5.19, 34.33], [4.16, 3.72, 32.39], [4.16, 5.19, 30.44], [4.16, 3.72, 28.5], [4.16, 5.19, 26.55], [4.16, 3.72, 24.6], [2.05, 6.65, 34.33], [2.05, 5.19, 32.39], [2.05, 6.65, 30.44], [2.05, 5.19, 28.5], [2.05, 6.65, 26.55], [2.05, 5.19, 24.6], [4.16, 8.11, 34.33], [4.16, 6.65, 32.39], [4.16, 8.11, 30.44], [4.16, 6.65, 28.5], [4.16, 8.11, 26.55], [4.16, 6.65, 24.6], [2.05, 0.8, 34.33], [2.05, 8.11, 32.39], [2.05, 0.8, 30.44], [2.05, 8.11, 28.5], [2.05, 0.8, 26.55], [2.05, 8.11, 24.6], [4.16, 2.26, 34.33], [4.16, 0.8, 32.39], [4.16, 2.26, 30.44], [4.16, 0.8, 28.5], [4.16, 2.26, 26.55], [4.16, 0.8, 24.6], [2.05, 3.72, 34.33], [2.05, 2.26, 32.39], [2.05, 3.72, 30.44], [2.05, 2.26, 28.5], [2.05, 3.72, 26.55], [2.05, 2.26, 24.6]], "relaxed_positions_A": [[0.0, 1.02, 6.63], [2.11, 7.36, 6.69], [2.1, 2.86, 6.88], [4.21, 4.88, 6.92], [2.1, 3.03, 9.68], [4.21, 0.63, 9.8], [4.21, 5.05, 9.79], [2.1, 7.01, 9.95], [4.21, 5.13, 12.71], [2.1, 2.71, 12.87], [2.1, 7.09, 12.87], [0.0, 0.29, 13.02], [2.1, 7.15, 15.75], [4.21, 4.73, 15.9], [4.21, 0.35, 15.9], [2.1, 2.31, 16.05], [-0.0, 0.4, 18.74], [2.1, 6.73, 18.94], [2.1, 2.4, 18.94], [4.2, 4.36, 19.16], [2.09, 2.24, 21.79], [-0.01, 8.68, 21.72], [4.2, 4.18, 22.1], [2.09, 6.37, 22.66], [4.18, 5.08, 34.38], [4.18, 3.62, 32.43], [4.18, 5.08, 30.49], [4.18, 3.63, 28.54], [4.18, 5.13, 26.59], [4.19, 3.61, 24.81], [2.07, 6.55, 34.38], [2.07, 5.08, 32.43], [2.07, 6.55, 30.49], [2.08, 5.08, 28.52], [2.08, 6.55, 26.53], [2.08, 5.01, 24.6], [4.18, 8.01, 34.38], [4.18, 6.55, 32.43], [4.18, 8.01, 30.49], [4.18, 6.56, 28.54], [4.18, 7.98, 26.52], [4.19, 6.55, 24.53], [2.07, 0.7, 34.38], [2.07, 8.01, 32.43], [2.07, 0.7, 30.49], [2.07, 8.02, 28.51], [2.08, 0.71, 26.47], [2.08, 8.03, 24.54], [4.18, 2.16, 34.38], [4.18, 0.7, 32.43], [4.18, 2.16, 30.49], [4.18, 0.68, 28.54], [4.18, 2.13, 26.61], [4.19, 0.76, 24.69], [2.07, 3.62, 34.38], [2.07, 2.16, 32.43], [2.07, 3.62, 30.49], [2.08, 2.15, 28.52], [2.08, 3.59, 26.54], [2.09, 2.24, 24.26]], "largest_force_eV_per_A": 0.055}, "run_times": ["structure search with the learned potential PET-MAD and D3 (60 atoms): 135 s on 16 vCPUs (AMD EPYC).", "r²SCAN+rVV10 potentials and edges of a bulk crystal in our DFT code (4 atoms): 5 s on 16 vCPUs (AMD EPYC).", "HSE06 band edges of a bulk crystal in our DFT code (4 atoms): 12 s on 16 vCPUs (AMD EPYC).", "r²SCAN+rVV10 relaxation of a slab in our DFT code, 3 runs (24 to 60 atoms): 61 to 1,228 s each on 16 vCPUs (AMD EPYC, Intel Xeon).", "r²SCAN+rVV10 single point of a slab in our DFT code, 3 runs (24 to 60 atoms): 26 to 795 s each on 16 vCPUs (Intel Xeon)."]}